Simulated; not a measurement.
{"property": "nucleation of a metal on a surface: a small cluster, flat against heaped", "metal": "Ag", "atoms": 4, "substrate": "Ir(111)", "series": ["Ag clusters on Ir(111), by the number of atoms", "Clusters of 4 atoms on Ir(111), by the metal", "Clusters of 4 Ag atoms, by the substrate"], "slab": "The slab was cut from the bulk crystal, and its lowest 32 atoms are held. Its cell has 64 atoms.", "method": "Plane-wave PAW DFT, with a dipole correction, a 3×3 k-mesh and 0.15 eV of Gaussian smearing, from which the energies are extrapolated to none. r²SCAN+rVV10 (cutoff 570 eV) chose the structures. RPBE (420 eV) and PBEsol (420 eV) relaxed those again wherever they give a value, with no wider search. Each of these has its own lattice constant. In the DFT code each final energy had a search for lower electronic states with collinear spins, which doesn't try every magnetic order. There is no spin–orbit, zero-point or thermal term, and no vibrations were calculated. The free atom is in each method's lowest state, which needn't be the real atom's.", "search": "The learned potentials PET-MAD-S v1.6.0 and PET-OMat-S v1.0.0 (with D3) relaxed 200 random, grown and altered starts, and any that split or came within 4.3 Å of its periodic image was dropped. r²SCAN+rVV10 at 450 eV on a 2×2 k-mesh shifted off Γ began to relax 17 of their low structures, and went on with 7, of which 3 had the full settings. A potential also chose some of the relaxations' steps, but every structure here ends on DFT's own forces (at most 0.06 eV/Å, or 0.08 in the other relaxed methods).", "definitions": "A cluster is heaped if an atom sits on top of others, or stands over 1.2 Å above one and clearly further from the slab, so an upright one counts. Any other is called flat, and can be tilted, puckered or even three-dimensional. Either may be a saddle. One under which a bond of the slab has parted counts apart, as reacted. Reactions, alloying and defects weren't searched for. But for their difference, the energies are of the lower of flat and heaped, and a positive binding is a gain.", "known_errors": "This method missed our own marks against measurements. In r²SCAN+rVV10, dimers' binding on metals had a median error of 47% (0.09 eV; always guessing the measured median gives 34%), too strong in 6 of 14, with the right sign in 10 of 11 changes over 0.1 eV. Lone atoms' binding, nearly all on metals, had a median error of 26% (0.53 eV; always guessing the measured median gives 15%), too strong in 21 of 26, with the right sign in 48 of 62 changes over 0.1 eV. Whether the flat cluster of six is the lower gave the observed wetting in 50 of 59 pairs, and wrongly said 'wets' in 9 and 'does not wet' in 0, while guessing that metals alone are wetted gets 50. No nitride, silica or passivated face was among these. A search of twice the effort from another seed, on 25 random pairs of this sort, ended over 0.1 eV lower for 8 of 129 structures and as much higher for 1 (by at most 1.2 eV, or 11% of that one's binding against free atoms). It found 6 forms that the first hadn't, and missed 3. With a denser mesh (and a metal one layer thicker) or a wider sheet, the binding per atom of 12 clusters of four against free atoms moved by at most 0.09 eV (2%). Heaped less flat moved by at most 0.11 eV (10% of its mean size), but for one case whose new search missed the lowest heap, by 2.0 eV.", "energies_eV": {"heaped less flat, for the whole cluster (positive if flat is lower)": {"r²SCAN+rVV10": 0.69, "RPBE": 0.3, "PBEsol": 0.6}, "binding per atom, against lone adatoms": {"r²SCAN+rVV10": 0.13, "RPBE": 0.03, "PBEsol": 0.14}, "binding of the last atom, against a lone adatom": {"r²SCAN+rVV10": 0.2, "RPBE": 0.03, "PBEsol": 0.2}, "energy per atom over the bulk metal": {"r²SCAN+rVV10": 0.08, "RPBE": -0.06, "PBEsol": 0.09}, "binding per atom, against free atoms": {"r²SCAN+rVV10": 3.09, "RPBE": 2.07, "PBEsol": 3.0}, "binding against two clusters, of 2 and 2 atoms": {"r²SCAN+rVV10": 0.35, "RPBE": 0.11, "PBEsol": 0.36}}, "agreement_on_the_sign": {"heaped less flat, for the whole cluster (positive if flat is lower)": "all 3 methods agree", "binding per atom, against lone adatoms": "too close to tell, as a value is within 0.04 eV of zero"}, "structures_in_r²SCAN+rVV10": {"surface_cell_ang": [[10.84, 0.0], [5.42, 9.39]], "flat": {"shape": "planar", "raised_atoms": 0, "distances_between_neighbours_ang": [2.83, 2.83, 2.83, 2.83, 2.85], "each_atom's_nearest_in_the_slab_ang": ["Ir 2.76, Ir 2.79, Ir 2.81", "Ir 2.73, Ir 2.78, Ir 2.78", "Ir 2.76, Ir 2.79, Ir 2.81", "Ir 2.75, Ir 2.75, Ir 2.80"], "heights_over_the_clean_slab's_highest_atom_but_H_ang": [2.3, 2.27, 2.3, 2.28], "largest_move_of_a_slab_atom_but_H_ang": 0.05, "bader_charge_e": 0.53, "atoms'_Hirshfeld_moments_muB": [0.0, 0.0, 0.0, 0.0], "moment_of_the_cell_muB": 0.0, "work_function_eV": 4.25, "binding_within_the_cluster_lifted_off_and_frozen_eV": 4.75, "binding_of_that_frozen_cluster_to_the_slab_eV": 7.63, "distance_to_its_periodic_image_ang": 7.0, "atoms_from_its_middle_ang": ["Ag -0.71 1.24 0.01", "Ag -2.12 -1.22 -0.02", "Ag 0.71 -1.24 0.01", "Ag 2.12 1.22 -0.01"], "nearest_slab_atoms_ang": ["Ir -3.43 -1.98 -2.29", "Ir 3.42 0.38 -2.28", "Ir 2.04 2.78 -2.28", "Ir -0.70 2.78 -2.28", "Ir 2.06 -1.99 -2.28", "Ir -2.08 0.41 -2.27", "Ir -0.69 -2.01 -2.27", "Ir 0.69 0.40 -2.28"]}, "heaped": {"shape": "three-dimensional", "raised_atoms": 1, "distances_between_neighbours_ang": [2.72, 2.72, 2.72, 2.87, 2.87, 2.87], "each_atom's_nearest_in_the_slab_ang": ["Ir 2.73, Ir 2.81, Ir 2.81", "Ir 2.73, Ir 2.81, Ir 2.81", "Ir 2.73, Ir 2.81, Ir 2.81", "Ir 4.72"], "heights_over_the_clean_slab's_highest_atom_but_H_ang": [2.29, 2.29, 2.29, 4.44], "largest_move_of_a_slab_atom_but_H_ang": 0.04, "bader_charge_e": 0.47, "atoms'_Hirshfeld_moments_muB": [0.0, 0.0, 0.0, 0.0], "moment_of_the_cell_muB": 0.0, "work_function_eV": 4.33, "binding_within_the_cluster_lifted_off_and_frozen_eV": 4.16, "binding_of_that_frozen_cluster_to_the_slab_eV": 7.53, "distance_to_its_periodic_image_ang": 8.0, "atoms_from_its_middle_ang": ["Ag -1.43 -0.83 -0.54", "Ag 0.00 1.66 -0.54", "Ag 1.43 -0.83 -0.54", "Ag 0.00 0.00 1.61"], "nearest_slab_atoms_ang": ["Ir -2.73 -1.58 -2.82", "Ir 2.73 -1.58 -2.82", "Ir 0.00 3.16 -2.82", "Ir -1.39 0.80 -2.83", "Ir 0.00 -1.60 -2.83", "Ir 1.39 0.80 -2.83"]}}, "lone_adatom": {"binding_against_the_free_atom_eV": {"r²SCAN+rVV10": 2.96, "RPBE": 2.04, "PBEsol": 2.86}, "in_r²SCAN+rVV10": {"each_atom's_nearest_in_the_slab_ang": ["Ir 2.72, Ir 2.72, Ir 2.72"], "heights_over_the_clean_slab's_highest_atom_but_H_ang": [2.21], "largest_move_of_a_slab_atom_but_H_ang": 0.03, "bader_charge_e": 0.25, "atoms'_Hirshfeld_moments_muB": [0.0], "moment_of_the_cell_muB": 0.0, "work_function_eV": 4.85}}, "free_atom's_unpaired_electrons": {"r²SCAN+rVV10": 1.0, "RPBE": 1.0, "PBEsol": 1.0}, "bulk_metal_cohesive_energy_eV": {"r²SCAN+rVV10": 3.17, "RPBE": 2.02, "PBEsol": 3.09}, "clean_slab_in_r²SCAN+rVV10": {"work_function_eV": 5.57}, "other_runs": "Those of the lone adatom, the clean slab and the other references are in this pair's record of two atoms, and each smaller cluster's in its own.", "run_times": ["search for a cluster's structures on the learned potential PET-MAD-S v1.6.0 (68 atoms): 237 s on 8 vCPUs (AMD EPYC).", "search for a cluster's structures on the learned potential PET-OMat-S v1.0.0 (68 atoms): 161 s on 8 vCPUs (AMD EPYC).", "r²SCAN+rVV10 points of a first look at a cluster (first steps chosen on PET-MAD-S v1.6.0, corrected to them), in the DFT code, 11 runs (68 atoms): 124 to 175 s each on 8 vCPUs (AMD EPYC 9755, Intel Xeon).", "r²SCAN+rVV10 points of a first look at a cluster (first steps chosen on PET-OMat-S v1.0.0, corrected to them), in the DFT code, 6 runs (68 atoms): 119 to 227 s each on 8 vCPUs (AMD EPYC 9755, Intel Xeon).", "r²SCAN+rVV10 points that relax a cluster, with the search for lower states (first steps chosen on PET-OMat-S v1.0.0, corrected to them), in the DFT code, 2 runs (68 atoms): 1,036 to 2,577 s each on 16 vCPUs (AMD EPYC, Intel Xeon).", "r²SCAN+rVV10 points that relax a cluster, with the search for lower states (first steps chosen on PET-MAD-S v1.6.0, corrected to them), in the DFT code (68 atoms): 2,446 s on 16 vCPUs (Intel Xeon Platinum 8488C).", "RPBE points that relax a cluster, with the search for lower states (first steps chosen on PET-OMat-S v1.0.0, corrected to them), in the DFT code (68 atoms): 366 s on 16 vCPUs (Intel Xeon).", "PBEsol points that relax a cluster, with the search for lower states (first steps chosen on PET-OMat-S v1.0.0, corrected to them), in the DFT code (68 atoms): 255 s on 16 vCPUs (AMD EPYC).", "r²SCAN+rVV10 single points of a cluster lifted off its slab, with the search for lower states, in the DFT code, 2 runs (4 atoms): 128 to 188 s each on 8 vCPUs (AMD EPYC 9755).", "RPBE points that relax a cluster, with the search for lower states (first steps chosen on PET-MAD-S v1.6.0, corrected to them), in the DFT code (68 atoms): 528 s on 16 vCPUs (Intel Xeon).", "PBEsol points that relax a cluster, with the search for lower states (first steps chosen on PET-MAD-S v1.6.0, corrected to them), in the DFT code (68 atoms): 498 s on 16 vCPUs (Intel Xeon)."]}